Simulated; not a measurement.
{"material": "Fm-3m SrF₂(110) on Fd-3m Ca₂Nb₂O₇(110)", "family": "junctions of semiconductors and insulators", "design": {"substrate": "Ca2Nb2O7", "film": "SrF2", "fit": 1}, "method": "One abrupt interface between two stoichiometric slabs in vacuum, at 0 K, with the film strained to the substrate. Indices are on the axes of each space group's standard setting. Each crystal was relaxed beforehand in r²SCAN+rVV10 in VASP. The learned potential PET-MAD ranked its faces and endings, and with D3 chose the arrangement, and but for magnetic metals and some other magnets set the film's thinning and inner displacements and each slab's far face, which DFT holds as they are. r²SCAN+rVV10 in our DFT code (PAW, 480 eV, dipole correction) relaxed up to 6 Å on each side of the interface, and the same atoms of each slab alone, for up to three pairs of endings. The values are those of the pair with the highest work of separation less the cost of its two cuts, which is the potential's less what the bare slabs gain in DFT. Band edges are those of the unstrained bulk crystals in HSE06, plus any spin–orbit shift from r²SCAN in VASP, lined up by the atoms' potentials in each slab's middle, and followed to the interface along any field there.", "check_against_measurements": {"summary": "The valence offsets were compared with published measurements on 103 pairs, whatever face was measured, and the conduction offsets on 40, many of them derived from measured gaps. They were 0.91 and 0.93 eV off (root mean square). Half of the valence offsets were within 0.38 eV, but 19 missed by over 1 eV, and the worst by 3.9 eV. Sorted afterwards, those with a face that is said to be made neutral by a partly filled plane, or with a warning of a field, did no better than predicting no change, and those with a gap of over 6 eV were about 1.2 eV off. The work and the dipole are unchecked. About a fifth of the library was added after this comparison: most of its magnets, ordered alloys and semimetals, every crystal of over 24 atoms, and those with Pr, Nd or a noble gas.", "properties": {"valence offset": {"bar": "missed, with a mean error in a change of 0.92 eV, against a bar of 0.35 and 1.76 for predicting no change", "least_change_taken_as_resolved": "0.95 eV"}, "conduction offset": {"bar": "missed, with a mean error in a change of 0.70 eV, against a bar of 0.35 and 1.42 for predicting no change", "least_change_taken_as_resolved": "0.95 eV"}}}, "known_limit": "Our DFT code often warns that a k-mesh, which is shifted off Γ, lacks the crystal's symmetry. For 107 bulk crystals with that warning, the HSE06 gaps were within 0.1 eV of VASP's. Its effect on the slabs is untested.", "warnings": ["Nothing tests how far the two crystals would react in time, or whether this interface could be grown. Other faces, endings or oxygen contents can give very different values."], "caution": "Some of these results are doubtful; see the notes after them.", "substrate": {"formula": "Ca2Nb2O7", "space_group": "Fd-3m", "lattice_lengths_A": [10.415, 10.415, 10.415], "face": "(110)", "cells_in_the_ending": 1, "outer_planes_before_relaxing": "O₂, CaNb at 0.4 Å, O₂ at 0.8 Å, Ca₂Nb₂O₆ at 2.3 Å (the cut goes through a plane of O₄, and leaves it partly filled, with O₂)", "on_the_relaxed_bare_face": "each element's outermost atom lies at a depth of 0.0 Å for O, 0.5 Å for Nb and 0.5 Å for Ca", "hse06_gap_eV": 2.93, "r2scan_rvv10_gap_without_spin_orbit_coupling_eV": 2.0, "spin_orbit_coupling_included": true, "bare_ionisation_energy_eV": 6.07, "bare_electron_affinity_eV": 3.14}, "film": {"formula": "SrF2", "space_group": "Fm-3m", "lattice_lengths_A": [5.774, 5.774, 5.774], "face": "(110)", "cells_in_the_ending": 1, "outer_planes_before_relaxing": "SrF₂, SrF₂ at 2.0 Å", "on_the_relaxed_bare_face": "each element's outermost atom lies at a depth of 0.0 Å for F and 0.1 Å for Sr", "note": "The lattice lengths are the unstrained crystal's, and the bare levels the strained film's.", "hse06_gap_eV": 9.07, "r2scan_rvv10_gap_without_spin_orbit_coupling_eV": 7.5, "spin_orbit_coupling_included": true, "bare_ionisation_energy_eV": 8.57, "bare_electron_affinity_eV": -0.5}, "fit": "3 cells of SrF₂(110) on 1 of Ca₂Nb₂O₇(110), with [1-1-2] along [1-10], in 76.7 Å² and 191 atoms; the film is strained by +4.1% and +4.1% in the plane and −3.5% along its normal", "values": {"valence_offset_eV": -3.79, "conduction_offset_eV": 2.36, "work_of_separation_J_per_m2": 0.63, "shortest_distance_across_A": 2.1, "interface_dipole_eV": -1.29, "alignment": "straddling (type I), with the lower conduction edge in Ca₂Nb₂O₇ and the higher valence edge in Ca₂Nb₂O₇"}, "standard_errors": {}, "definitions": {"valence_offset_eV": "The film's valence edge less the substrate's.", "conduction_offset_eV": "The film's conduction edge less the substrate's.", "work_of_separation_J_per_m2": "The energy to part the interface into two relaxed slabs, with the film still strained.", "shortest_distance_across_A": "The shortest distance between an atom of the substrate and one of the film.", "interface_dipole_eV": "How far joining raises the film's levels against the substrate's, from where a common vacuum level puts them."}, "search": ["the learned potential PET-MAD, with D3's dispersion, relaxed 32 placings, and has a work of separation of 0.67 J/m² for this one", "Ca₂Nb₂O₇ ends, before relaxing and in one cell of its face, in O₂, CaNb at 0.4 Å, O₂ at 0.8 Å, Ca₂Nb₂O₆ at 2.3 Å (the cut goes through a plane of O₄, and leaves it partly filled, with O₂)", "SrF₂ ends, before relaxing and in one cell of its face, in SrF₂, SrF₂ at 2.0 Å"], "other_endings": [], "bonding": "shortest distance across 2.10 Å (F–Nb, the film's atom first); contacts within 1.17 times their covalent radii and 0.7 Å of both atoms' shortest: F–Nb 1.3 per nm² at 2.10 Å, F–Ca 1.3 per nm² at 2.23 Å, Sr–O 2.6 per nm² at 2.39–2.61 Å", "structure": {"cell_A": [[7.365, 0.0, 0.0], [0.0, 10.415, 0.0], [0.0, 0.0, 50.4]], "symbols": "O O Ca Nb O O Ca Ca Nb Nb O O O O O O O O O O Ca Ca Nb Nb O O O O Ca Ca Nb Nb O O O O O O O O O O Ca Ca Nb Nb O O O O Ca Ca Nb Nb O O O O O O O O O O Ca Ca Nb Nb O O O O Ca Ca Nb Nb O O O O O O O O O O Ca Ca Nb Nb O O O O Ca Ca Nb Nb O O O O O O O O Ca Nb O O Sr F F Sr F F Sr F F Sr F F Sr F F Sr F F Sr F F Sr F F Sr F F Sr F F Sr F F Sr F F Sr F F Sr F F Sr F F Sr F F Sr F F Sr F F Sr F F Sr F F Sr F F Sr F F Sr F F Sr F F Sr F F Sr F F Sr F F", "substrate_atoms": 110, "positions_from_the_learned_potential_A": [[5.86, 2.87, 6.82], [1.49, 2.87, 6.82], [3.67, 4.01, 7.37], [7.36, 3.79, 7.32], [1.39, 5.42, 7.59], [5.99, 5.42, 7.59], [1.87, 1.32, 9.03], [5.48, 1.32, 9.03], [1.74, 6.42, 9.14], [5.61, 6.42, 9.14], [3.68, 2.78, 9.1], [7.36, 0.31, 9.3], [0.0, 7.29, 9.05], [3.68, 6.15, 8.77], [0.0, 3.28, 9.13], [3.68, 10.12, 9.09], [1.47, 5.23, 10.53], [2.25, 7.93, 10.3], [5.12, 7.93, 10.3], [5.89, 5.23, 10.53], [0.0, 9.17, 10.84], [3.68, 3.81, 11.06], [7.36, 3.81, 11.02], [3.68, 9.24, 10.68], [5.9, 2.68, 11.33], [5.1, 0.07, 11.36], [2.26, 0.07, 11.35], [1.46, 2.67, 11.33], [5.52, 6.51, 12.76], [1.84, 6.51, 12.76], [5.52, 1.3, 12.76], [1.84, 1.3, 12.76], [0.0, 7.81, 12.76], [3.68, 5.21, 12.76], [3.68, 2.01, 12.76], [0.0, 0.6, 12.76], [3.68, 8.41, 12.76], [0.0, 4.61, 12.76], [5.1, 0.0, 14.18], [5.94, 2.6, 14.18], [1.42, 2.6, 14.18], [2.26, 0.0, 14.18], [3.68, 3.91, 14.6], [0.0, 9.11, 14.6], [3.68, 9.11, 14.6], [0.0, 3.91, 14.6], [2.26, 7.81, 15.02], [1.42, 5.21, 15.02], [5.94, 5.21, 15.02], [5.1, 7.81, 15.02], [1.84, 1.3, 16.44], [5.52, 1.3, 16.44], [1.84, 6.51, 16.44], [5.52, 6.51, 16.44], [3.68, 2.6, 16.44], [0.0, 0.0, 16.44], [0.0, 7.22, 16.44], [3.68, 5.8, 16.44], [0.0, 3.2, 16.44], [3.68, 9.82, 16.44], [1.42, 5.21, 17.86], [2.26, 7.81, 17.86], [5.1, 7.81, 17.86], [5.94, 5.21, 17.86], [0.0, 9.11, 18.29], [3.68, 3.91, 18.29], [0.0, 3.91, 18.29], [3.68, 9.11, 18.29], [5.94, 2.6, 18.71], [5.1, 0.0, 18.71], [2.26, 0.0, 18.71], [1.42, 2.6, 18.71], [5.47, 6.66, 20.07], [1.88, 6.66, 20.06], [5.58, 1.22, 20.09], [1.95, 1.27, 20.09], [7.36, 7.9, 20.17], [3.68, 5.29, 20.05], [3.7, 2.07, 20.09], [0.02, 0.64, 20.11], [3.68, 8.49, 20.12], [0.01, 4.74, 20.11], [5.08, 0.09, 21.55], [5.92, 2.68, 21.5], [1.45, 2.68, 21.49], [2.27, 0.08, 21.55], [3.69, 3.86, 21.75], [0.01, 9.18, 22.12], [3.69, 9.29, 22.3], [7.36, 3.82, 21.8], [2.25, 7.97, 22.63], [1.53, 5.27, 22.31], [5.84, 5.27, 22.28], [5.11, 7.99, 22.61], [1.87, 1.46, 23.79], [5.49, 1.43, 23.76], [1.74, 6.43, 23.71], [5.6, 6.39, 23.71], [3.69, 2.86, 23.71], [0.01, 0.36, 23.58], [7.36, 7.28, 23.83], [3.68, 6.19, 24.11], [0.01, 3.46, 23.69], [3.67, 10.16, 23.89], [1.41, 5.49, 25.37], [6.0, 5.39, 25.25], [3.6, 4.14, 25.49], [7.36, 3.74, 25.59], [5.91, 2.63, 25.82], [1.52, 2.78, 25.83], [0.66, 6.01, 43.45], [2.99, 6.96, 43.58], [5.68, 5.07, 43.58], [4.34, 6.01, 41.73], [4.31, 3.43, 41.62], [1.92, 5.13, 41.62], [0.66, 6.02, 39.65], [3.09, 6.9, 39.69], [5.6, 5.13, 39.69], [4.34, 6.01, 37.71], [4.31, 3.43, 37.71], [1.91, 5.13, 37.71], [0.66, 6.01, 35.74], [3.08, 6.9, 35.74], [5.6, 5.13, 35.74], [4.34, 6.01, 33.77], [4.31, 3.43, 33.77], [1.91, 5.13, 33.77], [0.63, 6.02, 31.76], [3.06, 6.85, 31.74], [5.61, 5.19, 31.76], [4.28, 5.99, 29.69], [4.25, 3.45, 30.07], [1.84, 5.16, 29.69], [0.92, 6.41, 27.76], [3.15, 7.19, 27.85], [4.15, 4.5, 27.62], [3.11, 9.48, 43.45], [5.45, 0.02, 43.58], [0.78, 8.54, 43.58], [6.79, 9.48, 41.73], [6.76, 6.9, 41.62], [4.37, 8.6, 41.62], [3.11, 9.49, 39.65], [5.55, 10.37, 39.69], [0.69, 8.6, 39.69], [6.79, 9.49, 37.71], [6.76, 6.9, 37.71], [4.37, 8.6, 37.71], [3.11, 9.49, 35.74], [5.54, 10.37, 35.74], [0.69, 8.6, 35.74], [6.79, 9.49, 33.77], [6.76, 6.9, 33.77], [4.37, 8.6, 33.77], [3.11, 9.47, 31.83], [5.56, 10.41, 31.78], [0.64, 8.56, 31.76], [6.78, 9.49, 29.76], [6.72, 6.86, 29.59], [4.36, 8.61, 29.9], [3.12, 9.6, 28.02], [5.39, 10.41, 28.01], [0.82, 8.78, 27.86], [5.57, 2.54, 43.45], [0.54, 3.49, 43.58], [3.23, 1.59, 43.58], [1.88, 2.54, 41.73], [1.86, 10.37, 41.62], [6.82, 1.65, 41.62], [5.57, 2.54, 39.65], [0.64, 3.43, 39.69], [3.14, 1.66, 39.69], [1.88, 2.54, 37.71], [1.85, 10.37, 37.71], [6.82, 1.66, 37.71], [5.57, 2.54, 35.74], [0.63, 3.43, 35.74], [3.14, 1.66, 35.74], [1.88, 2.54, 33.77], [1.85, 10.37, 33.77], [6.82, 1.66, 33.77], [5.59, 2.56, 31.87], [0.64, 3.46, 31.81], [3.13, 1.64, 31.82], [1.9, 2.57, 29.87], [1.84, 10.39, 29.93], [6.9, 1.75, 29.84], [5.32, 2.41, 28.13], [7.24, 4.19, 27.63], [3.08, 1.59, 28.02]], "relaxed_positions_A": [[5.86, 2.87, 6.82], [1.49, 2.87, 6.82], [3.67, 4.01, 7.37], [7.36, 3.79, 7.32], [1.39, 5.42, 7.59], [5.99, 5.42, 7.59], [1.87, 1.32, 9.03], [5.48, 1.32, 9.03], [1.74, 6.42, 9.14], [5.61, 6.42, 9.14], [3.68, 2.78, 9.1], [7.36, 0.31, 9.3], [0.0, 7.29, 9.05], [3.68, 6.15, 8.77], [0.0, 3.28, 9.13], [3.68, 10.12, 9.09], [1.47, 5.23, 10.53], [2.25, 7.93, 10.3], [5.12, 7.93, 10.3], [5.89, 5.23, 10.53], [0.0, 9.17, 10.84], [3.68, 3.81, 11.06], [7.36, 3.81, 11.02], [3.68, 9.24, 10.68], [5.9, 2.68, 11.33], [5.1, 0.07, 11.36], [2.26, 0.07, 11.35], [1.46, 2.67, 11.33], [5.52, 6.51, 12.76], [1.84, 6.51, 12.76], [5.52, 1.3, 12.76], [1.84, 1.3, 12.76], [0.0, 7.81, 12.76], [3.68, 5.21, 12.76], [3.68, 2.01, 12.76], [0.0, 0.6, 12.76], [3.68, 8.41, 12.76], [0.0, 4.61, 12.76], [5.1, 0.0, 14.18], [5.94, 2.6, 14.18], [1.42, 2.6, 14.18], [2.26, 0.0, 14.18], [3.68, 3.91, 14.6], [0.0, 9.11, 14.6], [3.68, 9.11, 14.6], [0.0, 3.91, 14.6], [2.26, 7.81, 15.02], [1.42, 5.21, 15.02], [5.94, 5.21, 15.02], [5.1, 7.81, 15.02], [1.84, 1.3, 16.44], [5.52, 1.3, 16.44], [1.84, 6.51, 16.44], [5.52, 6.51, 16.44], [3.68, 2.6, 16.44], [0.0, 0.0, 16.44], [0.0, 7.22, 16.44], [3.68, 5.8, 16.44], [0.0, 3.2, 16.44], [3.68, 9.82, 16.44], [1.42, 5.21, 17.86], [2.26, 7.81, 17.86], [5.1, 7.81, 17.86], [5.94, 5.21, 17.86], [0.0, 9.11, 18.29], [3.68, 3.91, 18.29], [0.0, 3.91, 18.29], [3.68, 9.11, 18.29], [5.94, 2.6, 18.71], [5.1, 0.0, 18.71], [2.26, 0.0, 18.71], [1.42, 2.6, 18.71], [5.47, 6.67, 20.09], [1.88, 6.65, 20.07], [5.56, 1.22, 20.09], [1.93, 1.26, 20.1], [7.36, 7.89, 20.17], [3.68, 5.29, 20.06], [3.69, 2.05, 20.09], [0.01, 0.63, 20.11], [3.68, 8.49, 20.13], [0.01, 4.72, 20.12], [5.09, 0.08, 21.55], [5.92, 2.67, 21.51], [1.45, 2.68, 21.51], [2.27, 0.07, 21.55], [3.7, 3.86, 21.76], [0.01, 9.19, 22.11], [3.69, 9.27, 22.3], [7.36, 3.82, 21.82], [2.24, 7.97, 22.63], [1.52, 5.27, 22.34], [5.84, 5.26, 22.32], [5.11, 7.97, 22.61], [1.86, 1.46, 23.78], [5.5, 1.43, 23.78], [1.74, 6.43, 23.73], [5.6, 6.4, 23.74], [3.69, 2.88, 23.71], [0.01, 0.38, 23.57], [7.35, 7.27, 23.85], [3.67, 6.22, 24.14], [0.02, 3.46, 23.71], [3.67, 10.15, 23.88], [1.4, 5.46, 25.38], [5.99, 5.38, 25.26], [3.61, 4.13, 25.5], [7.37, 3.73, 25.61], [5.9, 2.64, 25.83], [1.5, 2.76, 25.86], [0.67, 6.0, 43.45], [3.0, 6.96, 43.57], [5.69, 5.06, 43.58], [4.35, 6.01, 41.72], [4.32, 3.42, 41.62], [1.92, 5.12, 41.62], [0.67, 6.01, 39.64], [3.1, 6.89, 39.68], [5.6, 5.12, 39.68], [4.35, 6.01, 37.7], [4.32, 3.43, 37.7], [1.92, 5.12, 37.7], [0.67, 6.01, 35.73], [3.09, 6.9, 35.73], [5.61, 5.12, 35.73], [4.35, 6.01, 33.76], [4.32, 3.43, 33.76], [1.92, 5.12, 33.76], [0.64, 6.02, 31.75], [3.07, 6.85, 31.75], [5.62, 5.18, 31.77], [4.29, 5.98, 29.69], [4.26, 3.44, 30.08], [1.85, 5.17, 29.7], [0.94, 6.4, 27.77], [3.16, 7.18, 27.85], [4.12, 4.48, 27.65], [3.12, 9.48, 43.45], [5.46, 0.02, 43.57], [0.79, 8.53, 43.58], [6.8, 9.48, 41.72], [6.77, 6.9, 41.62], [4.38, 8.59, 41.62], [3.12, 9.48, 39.64], [5.56, 10.36, 39.68], [0.7, 8.59, 39.68], [6.8, 9.48, 37.7], [6.77, 6.9, 37.7], [4.38, 8.59, 37.7], [3.12, 9.48, 35.73], [5.55, 10.37, 35.73], [0.7, 8.59, 35.73], [6.8, 9.48, 33.76], [6.77, 6.9, 33.76], [4.38, 8.59, 33.76], [3.12, 9.47, 31.82], [5.56, 10.4, 31.79], [0.66, 8.55, 31.77], [6.79, 9.49, 29.77], [6.73, 6.85, 29.61], [4.37, 8.59, 29.9], [3.12, 9.59, 28.01], [5.39, 10.41, 28.03], [0.82, 8.75, 27.9], [5.58, 2.53, 43.45], [0.55, 3.49, 43.57], [3.24, 1.59, 43.58], [1.89, 2.53, 41.72], [1.87, 10.37, 41.62], [6.83, 1.65, 41.62], [5.58, 2.54, 39.64], [0.65, 3.42, 39.68], [3.15, 1.65, 39.68], [1.89, 2.54, 37.7], [1.86, 10.37, 37.7], [6.83, 1.65, 37.7], [5.58, 2.54, 35.73], [0.64, 3.43, 35.73], [3.15, 1.65, 35.73], [1.89, 2.54, 33.76], [1.86, 10.37, 33.76], [6.83, 1.65, 33.76], [5.6, 2.55, 31.87], [0.65, 3.46, 31.81], [3.13, 1.64, 31.82], [1.9, 2.58, 29.86], [1.84, 10.4, 29.93], [6.9, 1.74, 29.85], [5.33, 2.4, 28.14], [7.24, 4.19, 27.66], [3.1, 1.59, 28.04]], "largest_force_eV_per_A": 0.021}, "notes_on_the_results": {"warnings": ["Ca₂Nb₂O₇'s bare levels, and so the dipole, are those of its partly filled plane, and may be far from a real surface's. So may the line-up, where the crystals hardly bond.", "In the slab of SrF₂, the elements' potentials have shifted from the bulk's by amounts that differ by 0.25 eV, and their mean places its edges.", "The joined cell has rearranged, moving an atom of F in SrF₂ by 1.6 Å, and another search could end elsewhere."]}, "run_times": ["structure search with the learned potential PET-MAD and D3 (191 atoms): 551 s on 16 vCPUs (AMD EPYC).", "r²SCAN+rVV10 potentials and edges of a bulk crystal in our DFT code, 2 runs (3 to 22 atoms): 8 to 12 s each on 16 vCPUs (AMD EPYC, Intel Xeon).", "HSE06 band edges of a bulk crystal in our DFT code (22 atoms): 11 s on 60 vCPUs (AMD EPYC).", "HSE06 band edges of a bulk crystal in our DFT code (3 atoms): 9 s on 16 vCPUs (Intel Xeon).", "r²SCAN+rVV10 relaxation of a slab in our DFT code, 3 runs (81 to 191 atoms): 30 to 421 s each on 16 vCPUs (AMD EPYC).", "r²SCAN+rVV10 single point of a slab in our DFT code, 3 runs (81 to 191 atoms): 37 to 169 s each on 16 vCPUs (AMD EPYC, Intel Xeon)."]}